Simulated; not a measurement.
{"material": "C2/c Nb₂O₅(100) on F-43m SiC(110)", "family": "junctions of semiconductors and insulators", "design": {"substrate": "SiC", "film": "Nb2O5", "fit": 1}, "method": "One abrupt interface between two stoichiometric slabs in vacuum, at 0 K, with the film strained to the substrate. Indices are on the axes of each space group's standard setting. Each crystal was relaxed beforehand in r²SCAN+rVV10 in VASP. The learned potential PET-MAD ranked its faces and endings, and with D3 chose the arrangement, and but for magnetic metals and some other magnets set the film's thinning and inner displacements and each slab's far face, which DFT holds as they are. r²SCAN+rVV10 in our DFT code (PAW, 480 eV, dipole correction) relaxed up to 6 Å on each side of the interface, and the same atoms of each slab alone, for up to three pairs of endings. The values are those of the pair with the highest work of separation less the cost of its two cuts, which is the potential's less what the bare slabs gain in DFT. Band edges are those of the unstrained bulk crystals in HSE06, plus any spin–orbit shift from r²SCAN in VASP, lined up by the atoms' potentials in each slab's middle, and followed to the interface along any field there.", "check_against_measurements": {"summary": "The valence offsets were compared with published measurements on 103 pairs, whatever face was measured, and the conduction offsets on 40, many of them derived from measured gaps. They were 0.91 and 0.93 eV off (root mean square). Half of the valence offsets were within 0.38 eV, but 19 missed by over 1 eV, and the worst by 3.9 eV. Sorted afterwards, those with a face that is said to be made neutral by a partly filled plane, or with a warning of a field, did no better than predicting no change, and those with a gap of over 6 eV were about 1.2 eV off. The work and the dipole are unchecked. About a fifth of the library was added after this comparison: most of its magnets, ordered alloys and semimetals, every crystal of over 24 atoms, and those with Pr, Nd or a noble gas.", "properties": {"valence offset": {"bar": "missed, with a mean error in a change of 0.92 eV, against a bar of 0.35 and 1.76 for predicting no change", "least_change_taken_as_resolved": "0.95 eV"}, "conduction offset": {"bar": "missed, with a mean error in a change of 0.70 eV, against a bar of 0.35 and 1.42 for predicting no change", "least_change_taken_as_resolved": "0.95 eV"}}}, "known_limit": "Our DFT code often warns that a k-mesh, which is shifted off Γ, lacks the crystal's symmetry. For 107 bulk crystals with that warning, the HSE06 gaps were within 0.1 eV of VASP's. Its effect on the slabs is untested.", "warnings": ["Nothing tests how far the two crystals would react in time, or whether this interface could be grown. Other faces, endings or oxygen contents can give very different values."], "caution": "Some of these results are doubtful; see the notes after them.", "substrate": {"formula": "SiC", "space_group": "F-43m", "lattice_lengths_A": [4.35, 4.35, 4.35], "face": "(110)", "cells_in_the_ending": 1, "outer_planes_before_relaxing": "SiC, SiC at 1.5 Å", "on_the_relaxed_bare_face": "each element's outermost atom lies at a depth of 0.0 Å for C and 0.2 Å for Si", "hse06_gap_eV": 2.22, "r2scan_rvv10_gap_without_spin_orbit_coupling_eV": 1.68, "spin_orbit_coupling_included": false, "bare_ionisation_energy_eV": 6.72, "bare_electron_affinity_eV": 4.49}, "film": {"formula": "Nb2O5", "space_group": "C2/c", "lattice_lengths_A": [12.77, 4.868, 5.545], "face": "(100)", "cells_in_the_ending": 1, "outer_planes_before_relaxing": "O₂, Nb₂ at 0.8 Å, O₂ at 1.2 Å, O₂ at 2.5 Å", "on_the_relaxed_bare_face": "each element's outermost atom lies at a depth of 0.0 Å for O and 0.9 Å for Nb", "note": "The lattice lengths are the unstrained crystal's, and the bare levels the strained film's.", "hse06_gap_eV": 4.11, "r2scan_rvv10_gap_without_spin_orbit_coupling_eV": 3.09, "spin_orbit_coupling_included": true, "bare_ionisation_energy_eV": 8.81, "bare_electron_affinity_eV": 4.7}, "fit": "3 cells of Nb₂O₅(100) on 6 of SiC(110), with [001] along [1-1-2], in 80.3 Å² and 270 atoms; the film is strained by +3.2% and −3.9% in the plane and +0.3% along its normal", "values": {"valence_offset_eV": -2.07, "conduction_offset_eV": -0.18, "work_of_separation_J_per_m2": 2.01, "shortest_distance_across_A": 1.44, "interface_dipole_eV": 0.02, "alignment": "staggered (type II), with the lower conduction edge in Nb₂O₅ and the higher valence edge in SiC"}, "standard_errors": {}, "definitions": {"valence_offset_eV": "The film's valence edge less the substrate's.", "conduction_offset_eV": "The film's conduction edge less the substrate's.", "work_of_separation_J_per_m2": "The energy to part the interface into two relaxed slabs, with the film still strained.", "shortest_distance_across_A": "The shortest distance between an atom of the substrate and one of the film.", "interface_dipole_eV": "How far joining raises the film's levels against the substrate's, from where a common vacuum level puts them."}, "search": ["the learned potential PET-MAD, with D3's dispersion, relaxed 32 placings, and has a work of separation of 2.14 J/m² for this one", "SiC ends, before relaxing and in one cell of its face, in SiC, SiC at 1.5 Å", "Nb₂O₅ ends, before relaxing and in one cell of its face, in O₂, Nb₂ at 0.8 Å, O₂ at 1.2 Å, O₂ at 2.5 Å"], "other_endings": [], "bonding": "shortest distance across 1.44 Å (O–C, the film's atom first); contacts within 1.17 times their covalent radii and 0.7 Å of both atoms' shortest: O–C 1.2 per nm² at 1.44 Å, O–Si 7.5 per nm² at 1.66–1.73 Å, Nb–C 5.0 per nm² at 2.19–2.35 Å", "structure": {"cell_A": [[3.076, 4.35, 0.0], [-12.305, 8.701, 0.0], [0.0, 0.0, 50.4]], "symbols": "Si C Si C Si C Si C Si C Si C Si C Si C Si C Si C Si C Si C Si C Si C Si C Si C Si C Si C Si C Si C Si C Si C Si C Si C Si C Si C Si C Si C Si C Si C Si C Si C Si C Si C Si C Si C Si C Si C Si C Si C Si C Si C Si C Si C Si C Si C Si C Si C Si C Si C Si C Si C Si C Si C Si C Si C Si C Si C Si C Si C Si C Si C Si C Si C Si C Si C Si C Si C Si C Si C Si C Si C O O Nb Nb O O O O O O Nb Nb O O O O Nb Nb O O O O O O Nb Nb O O O O Nb Nb O O O O O O Nb Nb O O O O Nb Nb O O O O O O Nb Nb O O O O Nb Nb O O O O O O Nb Nb O O O O Nb Nb O O O O O O Nb Nb O O O O Nb Nb O O O O O O Nb Nb O O O O Nb Nb O O O O O O Nb Nb O O O O Nb Nb O O O O O O Nb Nb O O", "substrate_atoms": 144, "positions_from_the_learned_potential_A": [[-7.69, 10.65, 7.63], [-9.23, 9.83, 7.39], [-9.23, 8.7, 8.86], [-10.77, 7.64, 8.9], [-7.69, 10.87, 10.47], [-9.23, 9.79, 10.44], [-9.23, 8.7, 11.98], [-10.77, 7.62, 11.99], [-7.69, 10.88, 13.52], [-9.23, 9.79, 13.52], [-9.23, 8.7, 15.06], [-10.77, 7.61, 15.06], [-7.69, 10.88, 16.6], [-9.23, 9.79, 16.6], [-9.23, 8.7, 18.13], [-10.77, 7.61, 18.13], [-7.68, 10.89, 19.67], [-9.22, 9.8, 19.66], [-9.21, 8.74, 21.2], [-10.74, 7.64, 21.18], [-7.66, 10.94, 22.75], [-9.18, 9.85, 22.74], [-9.28, 8.75, 24.23], [-10.72, 7.69, 24.18], [-4.62, 6.3, 7.63], [-6.15, 5.48, 7.39], [-6.15, 4.35, 8.86], [-4.62, 7.64, 8.9], [-4.62, 6.52, 10.47], [-6.15, 5.43, 10.44], [-6.15, 4.35, 11.98], [-4.62, 7.62, 11.99], [-4.61, 6.53, 13.52], [-6.15, 5.44, 13.52], [-6.15, 4.35, 15.06], [-4.61, 7.61, 15.06], [-4.61, 6.53, 16.6], [-6.15, 5.44, 16.6], [-6.15, 4.35, 18.13], [-4.61, 7.61, 18.13], [-4.62, 6.52, 19.68], [-6.16, 5.43, 19.69], [-3.09, 8.69, 21.23], [-4.62, 7.59, 21.24], [-4.63, 6.49, 22.79], [-6.18, 5.44, 22.8], [-3.08, 8.58, 24.26], [-4.69, 7.66, 24.28], [-7.69, 6.3, 7.63], [-6.15, 9.83, 7.39], [-6.15, 8.7, 8.86], [-7.69, 7.64, 8.9], [-7.69, 6.52, 10.47], [-6.15, 9.79, 10.44], [-6.15, 8.7, 11.98], [-7.69, 7.62, 11.99], [-7.69, 6.53, 13.52], [-6.15, 9.79, 13.52], [-6.15, 8.7, 15.06], [-7.69, 7.61, 15.06], [-7.69, 6.53, 16.6], [-6.15, 9.79, 16.6], [-6.15, 8.7, 18.13], [-7.69, 7.61, 18.13], [-7.68, 6.54, 19.67], [-6.14, 9.8, 19.66], [-6.13, 8.72, 21.18], [-7.67, 7.66, 21.19], [-7.67, 6.58, 22.71], [-6.12, 9.89, 22.67], [-6.12, 8.81, 24.12], [-7.63, 7.75, 24.23], [-1.54, 6.3, 7.63], [-3.08, 5.48, 7.39], [-3.08, 4.35, 8.86], [-4.62, 3.29, 8.9], [-1.54, 6.52, 10.47], [-3.08, 5.43, 10.44], [-3.08, 4.35, 11.98], [-4.62, 3.27, 11.99], [-1.54, 6.53, 13.52], [-3.08, 5.44, 13.52], [-3.08, 4.35, 15.06], [-1.54, 7.61, 15.06], [-1.54, 6.53, 16.6], [-3.08, 5.44, 16.6], [-3.08, 4.35, 18.13], [-1.54, 7.61, 18.13], [-1.55, 6.51, 19.66], [-3.09, 5.42, 19.69], [-3.1, 4.3, 21.22], [-1.57, 7.57, 21.2], [-1.59, 6.42, 22.71], [-3.13, 5.35, 22.82], [-3.11, 4.04, 24.21], [-1.63, 7.49, 24.16], [-10.77, 10.65, 7.63], [-0.0, 1.13, 7.39], [-0.0, 0.0, 8.86], [1.54, 3.29, 8.9], [-10.77, 10.87, 10.47], [-0.0, 1.08, 10.44], [-0.0, 0.0, 11.98], [1.54, 3.27, 11.99], [-10.77, 10.88, 13.52], [0.0, 1.09, 13.52], [-12.3, 8.7, 15.06], [1.54, 3.26, 15.06], [-10.77, 10.88, 16.6], [0.0, 1.09, 16.6], [-9.23, 13.05, 18.13], [1.54, 3.26, 18.13], [-10.76, 10.89, 19.67], [0.01, 1.1, 19.66], [-12.28, 8.72, 21.19], [1.56, 3.28, 21.21], [1.57, 2.23, 22.79], [0.05, 1.14, 22.72], [-12.23, 8.68, 24.16], [1.57, 3.39, 24.28], [-1.54, 1.95, 7.63], [-0.0, 5.48, 7.39], [-0.0, 4.35, 8.86], [-1.54, 3.29, 8.9], [-1.54, 2.17, 10.47], [-0.0, 5.43, 10.44], [-0.0, 4.35, 11.98], [-1.54, 3.27, 11.99], [-1.54, 2.18, 13.52], [0.0, 5.44, 13.52], [0.0, 4.35, 15.06], [-1.54, 3.26, 15.06], [-1.54, 2.18, 16.6], [0.0, 5.44, 16.6], [0.0, 4.35, 18.13], [-1.54, 3.26, 18.13], [-1.54, 2.17, 19.66], [-0.01, 5.43, 19.66], [-0.01, 4.32, 21.17], [-1.55, 3.23, 21.21], [-1.53, 2.11, 22.74], [-0.02, 5.4, 22.68], [-0.07, 4.28, 24.15], [-1.51, 3.13, 24.25], [-11.29, 9.89, 43.01], [-1.28, 6.08, 43.01], [1.05, 2.95, 42.25], [-2.71, 2.35, 42.25], [0.97, 4.89, 42.37], [-0.85, 2.92, 42.37], [-3.18, 2.58, 40.44], [1.44, 2.58, 40.44], [0.04, 4.44, 39.09], [-0.96, 1.88, 39.08], [0.1, 6.19, 38.69], [0.67, 2.53, 38.69], [-2.59, 3.84, 37.91], [2.43, 3.55, 37.91], [0.94, 5.8, 36.79], [0.02, 3.19, 36.79], [-1.77, 3.44, 36.0], [1.76, 4.2, 35.99], [-1.7, 5.19, 35.61], [0.33, 0.49, 35.62], [0.98, 4.2, 34.26], [-1.5, 2.69, 34.26], [1.19, 1.7, 32.9], [-0.85, 6.4, 32.9], [1.25, 3.45, 32.52], [-2.28, 2.69, 32.52], [-1.46, 1.09, 31.72], [-0.55, 3.7, 31.73], [-10.16, 11.71, 30.58], [-2.91, 3.38, 30.54], [-0.66, 0.67, 29.73], [-1.2, 4.36, 29.81], [-0.61, 2.44, 29.33], [0.53, 4.88, 29.45], [-1.73, 4.57, 27.99], [-9.25, 12.79, 28.13], [-2.34, 1.83, 27.07], [0.48, 3.18, 26.79], [-1.46, 3.25, 26.57], [-10.04, 11.66, 26.4], [-0.75, 5.21, 25.43], [0.08, 0.39, 25.84], [-3.09, 4.09, 43.01], [-5.38, 8.98, 43.01], [-3.05, 5.85, 42.25], [-6.81, 5.25, 42.25], [-3.13, 7.79, 42.37], [-4.96, 5.82, 42.37], [-7.28, 5.48, 40.44], [-2.67, 5.48, 40.44], [-4.06, 7.34, 39.09], [-5.06, 4.78, 39.08], [-4.0, 9.09, 38.69], [-3.43, 5.43, 38.69], [-6.7, 6.74, 37.91], [-1.68, 6.45, 37.91], [-3.16, 8.7, 36.79], [-4.08, 6.09, 36.79], [-5.87, 6.34, 36.0], [-2.34, 7.1, 35.99], [-5.8, 8.09, 35.61], [-3.77, 3.39, 35.62], [-3.13, 7.1, 34.26], [-5.6, 5.59, 34.26], [-2.92, 4.6, 32.9], [-4.95, 9.3, 32.9], [-2.86, 6.35, 32.52], [-6.38, 5.59, 32.52], [-5.57, 3.99, 31.72], [-4.65, 6.6, 31.73], [-2.0, 6.0, 30.54], [-7.05, 6.32, 30.57], [-4.71, 3.62, 29.81], [-5.22, 7.23, 29.81], [-4.73, 5.43, 29.33], [-3.64, 7.95, 29.43], [-5.95, 7.54, 27.84], [-1.35, 7.42, 28.09], [-5.78, 4.9, 25.78], [-3.37, 6.62, 26.4], [-5.36, 6.69, 26.13], [-1.48, 6.77, 26.26], [-6.14, 9.51, 25.62], [-3.25, 4.06, 25.93], [-7.19, 6.99, 43.01], [-9.48, 11.88, 43.01], [-7.15, 8.75, 42.25], [-10.91, 8.15, 42.25], [-7.23, 10.69, 42.37], [-9.06, 8.72, 42.37], [-11.39, 8.38, 40.44], [-6.77, 8.38, 40.44], [-8.17, 10.24, 39.09], [-9.16, 7.68, 39.08], [-8.1, 11.99, 38.69], [-7.53, 8.33, 38.69], [-10.8, 9.64, 37.91], [-5.78, 9.35, 37.91], [-7.27, 11.6, 36.79], [-8.18, 8.99, 36.79], [-9.97, 9.24, 36.0], [-6.44, 10.0, 35.99], [-9.9, 10.99, 35.61], [-7.87, 6.29, 35.62], [-7.23, 10.0, 34.26], [-9.7, 8.49, 34.26], [-7.02, 7.5, 32.9], [-9.06, 12.2, 32.9], [-6.96, 9.25, 32.52], [-10.48, 8.49, 32.52], [-9.67, 6.89, 31.72], [-8.75, 9.5, 31.73], [-6.1, 8.83, 30.62], [-11.18, 9.19, 30.63], [-8.82, 6.42, 29.91], [-9.48, 10.08, 29.9], [-9.35, 8.09, 29.31], [-7.73, 10.16, 29.22], [-10.26, 10.24, 28.03], [-5.4, 10.11, 28.18], [-7.9, 11.08, 26.89], [-8.54, 8.36, 27.01], [-10.45, 8.58, 26.98], [-6.95, 9.4, 27.3], [-9.77, 9.84, 25.5], [-7.1, 7.03, 25.35]], "relaxed_positions_A": [[-7.69, 10.65, 7.63], [-9.23, 9.83, 7.39], [-9.23, 8.7, 8.86], [-10.77, 7.64, 8.9], [-7.69, 10.87, 10.47], [-9.23, 9.79, 10.44], [-9.23, 8.7, 11.98], [-10.77, 7.62, 11.99], [-7.69, 10.88, 13.52], [-9.23, 9.79, 13.52], [-9.23, 8.7, 15.06], [-10.77, 7.61, 15.06], [-7.69, 10.88, 16.6], [-9.23, 9.79, 16.6], [-9.23, 8.7, 18.13], [-10.77, 7.61, 18.13], [-7.68, 10.88, 19.67], [-9.22, 9.8, 19.67], [-9.22, 8.72, 21.21], [-10.75, 7.63, 21.18], [-7.67, 10.92, 22.74], [-9.19, 9.82, 22.75], [-9.3, 8.72, 24.26], [-10.74, 7.65, 24.18], [-4.62, 6.3, 7.63], [-6.15, 5.48, 7.39], [-6.15, 4.35, 8.86], [-4.62, 7.64, 8.9], [-4.62, 6.52, 10.47], [-6.15, 5.43, 10.44], [-6.15, 4.35, 11.98], [-4.62, 7.62, 11.99], [-4.61, 6.53, 13.52], [-6.15, 5.44, 13.52], [-6.15, 4.35, 15.06], [-4.61, 7.61, 15.06], [-4.61, 6.53, 16.6], [-6.15, 5.44, 16.6], [-6.15, 4.35, 18.13], [-4.61, 7.61, 18.13], [-4.61, 6.52, 19.69], [-6.16, 5.43, 19.7], [-3.08, 8.69, 21.24], [-4.62, 7.6, 21.25], [-4.63, 6.5, 22.81], [-6.17, 5.43, 22.83], [-3.06, 8.59, 24.3], [-4.68, 7.68, 24.31], [-7.69, 6.3, 7.63], [-6.15, 9.83, 7.39], [-6.15, 8.7, 8.86], [-7.69, 7.64, 8.9], [-7.69, 6.52, 10.47], [-6.15, 9.79, 10.44], [-6.15, 8.7, 11.98], [-7.69, 7.62, 11.99], [-7.69, 6.53, 13.52], [-6.15, 9.79, 13.52], [-6.15, 8.7, 15.06], [-7.69, 7.61, 15.06], [-7.69, 6.53, 16.6], [-6.15, 9.79, 16.6], [-6.15, 8.7, 18.13], [-7.69, 7.61, 18.13], [-7.68, 6.54, 19.68], [-6.14, 9.8, 19.66], [-6.13, 8.72, 21.2], [-7.67, 7.65, 21.21], [-7.67, 6.58, 22.74], [-6.12, 9.88, 22.68], [-6.12, 8.83, 24.15], [-7.62, 7.75, 24.27], [-1.54, 6.3, 7.63], [-3.08, 5.48, 7.39], [-3.08, 4.35, 8.86], [-4.62, 3.29, 8.9], [-1.54, 6.52, 10.47], [-3.08, 5.43, 10.44], [-3.08, 4.35, 11.98], [-4.62, 3.27, 11.99], [-1.54, 6.53, 13.52], [-3.08, 5.44, 13.52], [-3.08, 4.35, 15.06], [-1.54, 7.61, 15.06], [-1.54, 6.53, 16.6], [-3.08, 5.44, 16.6], [-3.08, 4.35, 18.13], [-1.54, 7.61, 18.13], [-1.55, 6.51, 19.67], [-3.09, 5.42, 19.7], [-3.1, 4.3, 21.23], [-1.57, 7.57, 21.22], [-1.58, 6.42, 22.73], [-3.12, 5.36, 22.83], [-3.11, 4.07, 24.24], [-1.61, 7.49, 24.2], [-10.77, 10.65, 7.63], [-0.0, 1.13, 7.39], [-0.0, 0.0, 8.86], [1.54, 3.29, 8.9], [-10.77, 10.87, 10.47], [-0.0, 1.08, 10.44], [-0.0, 0.0, 11.98], [1.54, 3.27, 11.99], [-10.77, 10.88, 13.52], [0.0, 1.09, 13.52], [-12.3, 8.7, 15.06], [1.54, 3.26, 15.06], [-10.77, 10.88, 16.6], [0.0, 1.09, 16.6], [-9.23, 13.05, 18.13], [1.54, 3.26, 18.13], [-10.76, 10.88, 19.67], [0.0, 1.1, 19.67], [-12.28, 8.71, 21.19], [1.56, 3.27, 21.21], [1.57, 2.22, 22.78], [0.04, 1.12, 22.73], [-12.23, 8.68, 24.17], [1.57, 3.38, 24.28], [-1.54, 1.95, 7.63], [-0.0, 5.48, 7.39], [-0.0, 4.35, 8.86], [-1.54, 3.29, 8.9], [-1.54, 2.17, 10.47], [-0.0, 5.43, 10.44], [-0.0, 4.35, 11.98], [-1.54, 3.27, 11.99], [-1.54, 2.18, 13.52], [0.0, 5.44, 13.52], [0.0, 4.35, 15.06], [-1.54, 3.26, 15.06], [-1.54, 2.18, 16.6], [0.0, 5.44, 16.6], [0.0, 4.35, 18.13], [-1.54, 3.26, 18.13], [-1.55, 2.17, 19.67], [-0.01, 5.43, 19.66], [-0.01, 4.32, 21.18], [-1.55, 3.23, 21.22], [-1.54, 2.1, 22.76], [-0.02, 5.4, 22.7], [-0.07, 4.28, 24.17], [-1.51, 3.13, 24.26], [-11.31, 10.02, 43.05], [-1.3, 6.2, 43.05], [1.03, 3.07, 42.29], [-2.73, 2.47, 42.29], [0.95, 5.02, 42.41], [-0.87, 3.05, 42.41], [-3.2, 2.71, 40.48], [1.42, 2.7, 40.48], [0.02, 4.57, 39.13], [-0.98, 2.01, 39.12], [0.08, 6.32, 38.73], [0.65, 2.66, 38.73], [-2.62, 3.97, 37.95], [2.4, 3.68, 37.95], [0.92, 5.93, 36.83], [0.0, 3.32, 36.83], [-1.79, 3.56, 36.04], [1.74, 4.32, 36.03], [-1.72, 5.32, 35.65], [0.31, 0.62, 35.66], [0.96, 4.32, 34.3], [-1.52, 2.81, 34.3], [1.17, 1.82, 32.94], [-0.87, 6.53, 32.94], [1.23, 3.58, 32.56], [-2.3, 2.82, 32.56], [-1.48, 1.21, 31.76], [-0.57, 3.82, 31.77], [-10.19, 11.82, 30.62], [-2.94, 3.49, 30.61], [-0.69, 0.77, 29.77], [-1.25, 4.45, 29.81], [-0.7, 2.55, 29.34], [0.49, 4.97, 29.49], [-1.73, 4.71, 27.99], [-9.22, 12.96, 28.21], [-2.46, 1.96, 27.09], [0.47, 3.15, 26.77], [-1.43, 3.31, 26.6], [-10.01, 11.67, 26.37], [-0.75, 5.18, 25.45], [0.07, 0.4, 25.85], [-3.11, 4.22, 43.05], [-5.4, 9.1, 43.05], [-3.07, 5.97, 42.29], [-6.83, 5.37, 42.29], [-3.15, 7.92, 42.41], [-4.98, 5.95, 42.41], [-7.3, 5.61, 40.48], [-2.69, 5.6, 40.48], [-4.08, 7.47, 39.13], [-5.08, 4.91, 39.12], [-4.02, 9.22, 38.73], [-3.45, 5.56, 38.73], [-6.72, 6.87, 37.95], [-1.7, 6.58, 37.95], [-3.18, 8.83, 36.83], [-4.1, 6.22, 36.83], [-5.89, 6.46, 36.04], [-2.36, 7.22, 36.03], [-5.82, 8.22, 35.65], [-3.79, 3.52, 35.66], [-3.15, 7.22, 34.3], [-5.62, 5.71, 34.3], [-2.94, 4.72, 32.94], [-4.97, 9.43, 32.94], [-2.88, 6.48, 32.56], [-6.4, 5.72, 32.56], [-5.59, 4.11, 31.76], [-4.67, 6.72, 31.77], [-2.03, 6.1, 30.59], [-7.11, 6.45, 30.61], [-4.75, 3.7, 29.84], [-5.28, 7.33, 29.81], [-4.76, 5.53, 29.4], [-3.66, 8.02, 29.48], [-5.92, 7.62, 27.87], [-1.39, 7.53, 28.12], [-5.73, 4.94, 25.8], [-3.34, 6.67, 26.45], [-5.31, 6.72, 26.18], [-1.42, 6.79, 26.3], [-6.12, 9.58, 25.63], [-3.24, 4.13, 25.94], [-7.21, 7.12, 43.05], [-9.5, 12.0, 43.05], [-7.17, 8.88, 42.29], [-10.93, 8.27, 42.29], [-7.25, 10.82, 42.41], [-9.08, 8.85, 42.41], [-11.41, 8.51, 40.48], [-6.79, 8.5, 40.48], [-8.19, 10.37, 39.13], [-9.18, 7.81, 39.12], [-8.12, 12.12, 38.73], [-7.55, 8.46, 38.73], [-10.82, 9.77, 37.95], [-5.8, 9.48, 37.95], [-7.29, 11.73, 36.83], [-8.2, 9.12, 36.83], [-9.99, 9.36, 36.04], [-6.46, 10.12, 36.03], [-9.93, 11.12, 35.65], [-7.89, 6.42, 35.66], [-7.25, 10.13, 34.3], [-9.72, 8.61, 34.3], [-7.04, 7.62, 32.94], [-9.08, 12.33, 32.94], [-6.98, 9.38, 32.56], [-10.51, 8.62, 32.56], [-9.69, 7.01, 31.76], [-8.77, 9.63, 31.77], [-6.09, 8.94, 30.69], [-11.25, 9.32, 30.74], [-8.91, 6.5, 29.9], [-9.56, 10.15, 29.92], [-9.59, 8.16, 29.25], [-7.74, 10.14, 29.27], [-10.23, 10.41, 28.06], [-5.37, 10.18, 28.23], [-7.91, 11.14, 26.93], [-8.5, 8.43, 27.08], [-10.46, 8.66, 27.14], [-6.98, 9.48, 27.31], [-9.75, 9.79, 25.54], [-7.08, 7.06, 25.41]], "largest_force_eV_per_A": 0.046}, "notes_on_the_results": {"warnings": ["Alone, the slab of SiC has states deep in its gap, as a face that isn't fully reconstructed does. Its bare levels, the dipole and the work may therefore be far from a real surface's, and so may the line-up where the crystals hardly bond.", "The slab of Nb₂O₅ carries a field, by which its levels are put 0.14 eV lower at the interface than in its middle. The values are less sure for that.", "Alone, the slab of Nb₂O₅ has states deep in its gap, as a face that isn't fully reconstructed does. Its bare levels, the dipole and the work may therefore be far from a real surface's, and so may the line-up where the crystals hardly bond.", "The joined cell has next to no gap in r²SCAN, so the offsets depend on how the states there are filled.", "The joined cell has rearranged, moving an atom of O in Nb₂O₅ by 1.7 Å, and another search could end elsewhere.", "The crystals have begun to react or mix, and the values include that. These atoms have lost at least half of their shortest bonds to their own crystal, and are bonded to the other: 2 O of Nb₂O₅ (from Nb to Si) and 1 O of Nb₂O₅ (from Nb to C).", "Alone, the slab of Nb₂O₅ has rearranged, moving an atom of O by 1.3 Å. Its bare levels are that slab's, and the work is measured against it."]}, "run_times": ["structure search with the learned potential PET-MAD and D3 (270 atoms): 889 s on 16 vCPUs (AMD EPYC).", "r²SCAN+rVV10 potentials and edges of a bulk crystal in our DFT code, 2 runs (2 to 14 atoms): 6 to 8 s each on 16 vCPUs (Intel Xeon).", "HSE06 band edges of a bulk crystal in our DFT code, 2 runs (2 to 14 atoms): 8 to 19 s each on 16 vCPUs (Intel Xeon).", "r²SCAN+rVV10 relaxation of a slab in our DFT code, 3 runs (126 to 270 atoms): 166 to 1,312 s each on 16 vCPUs (Intel Xeon).", "r²SCAN+rVV10 single point of a slab in our DFT code, 3 runs (126 to 270 atoms): 91 to 306 s each on 16 vCPUs (Intel Xeon)."]}